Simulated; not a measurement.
{"material": "Cmcm ZrSi₂(010) on P-43m Cu₃VS₄(100)", "family": "metals on semiconductors and insulators", "design": {"substrate": "Cu3VS4", "film": "ZrSi2", "fit": 1}, "method": "One abrupt interface between two stoichiometric slabs in vacuum, at 0 K, with the film strained to the substrate. Indices are on the axes of each space group's standard setting. Each crystal was relaxed beforehand in r²SCAN+rVV10 in VASP. The learned potential PET-MAD ranked its faces and endings, and with D3 chose the arrangement, and but for magnetic metals and some other magnets set the film's thinning and inner displacements and each slab's far face, which DFT holds as they are. r²SCAN+rVV10 in our DFT code (PAW, 480 eV, dipole correction) relaxed up to 6 Å on each side of the interface, and the same atoms of each slab alone, for up to three pairs of endings. The values are those of the pair with the highest work of separation less the cost of its two cuts, which is the potential's less what the bare slabs gain in DFT. That pair's bare film is then compared, by its shape, with a table, made once beforehand, of the substrates that this library's calculations relaxed for the same cut of its face. Here the most like of them lies clearly above the lowest in a cell that tiles this one, of those with no more paired anions. So the film is also started from that lowest slab, strained to fit, and relaxed and run in the same way as the search's. It ends 0.13 J/m² lower, so the work of separation, the film's bare levels and the dipole are that film's. Band edges are those of the unstrained bulk crystals in HSE06, plus any spin–orbit shift, lined up by the atoms' potentials in each slab's middle, and followed to the interface along any field there. The spin–orbit shifts of Cu₃VS₄ are from r²SCAN in VASP.", "check_against_measurements": {"summary": "The barriers were compared with published measurements on 249 pairs, whatever face was measured and with a pair's two barriers related by its measured gap, and were 0.45 eV off for electrons and 0.53 for holes (root mean square), with the largest misses on wide gaps. Their differences between two substrates under one metal beat predicting none, though for electrons only narrowly without the gaps of over 5 eV, but those between two metals on one substrate didn't: they were 0.44 eV off against 0.38, though 70% of those measured at 0.2 eV or more had the right sign. The works were compared with those of 62 pairs, mostly from liquid drops on ceramics or glass and then raised by 28% (the median by which the solid metals' calculated surface energies exceed their liquids' measured surface tensions), and were 0.76 J/m² too high on average, most of all on nitrides, SiC and diamond, and their differences were worse than predicting none (1.04 against 0.54 J/m²). The dipole is unchecked. Where two metals' barriers were calculated to differ by 0.65 eV or more, the measured difference was typically a third of that, so a ranking of metals is the calculation's, and may not hold in real contacts. The 25 electron barriers that were calculated at 0.6 eV or less, with 1.5 eV or more for holes, were 0.5 eV too low on average. About a fifth of the library was added after this comparison: most of its magnets, ordered alloys and semimetals, every crystal of over 24 atoms, and those with Pr, Nd or a noble gas. Eleven electron barriers with those metals, seven of them Cr's, were then 0.77 eV off, or 0.43 without Cr on BN, which was 2.2 eV too low. Three more were stopped unfinished.", "properties": {"electron barrier": {"bar": "missed, with an error in a change of substrate of 0.63 eV, against a bar of 0.40 and 1.31 for predicting no change", "least_change_taken_as_resolved": "0.65 eV"}, "hole barrier": {"bar": "missed, with an error in a change of substrate of 0.80 eV, against a bar of 0.40 and 1.71 for predicting no change", "least_change_taken_as_resolved": "0.8 eV"}}, "failed": {"a barrier's change between two metals on one substrate": "an error of 0.44 eV, against a bar of 0.40 and 0.38 for predicting no change", "work of separation": "an error in a change of 1.04 J/m², against a bar of 0.45 and 0.54 for predicting no change"}}, "known_limit": "Against measurements of liquid metals on crystals with a gap, this method's works of separation did worse than predicting no change. They are those of ideal, clean faces, and can be many times the measured ones, above all on diamond, SiC and nitrides.", "warnings": ["Nothing tests how far the two crystals would react in time, or whether this interface could be grown. Other faces, endings or oxygen contents can give very different values."], "caution": "Some of these results are doubtful; see the notes after them.", "substrate": {"formula": "Cu3VS4", "space_group": "P-43m", "lattice_lengths_A": [5.342, 5.342, 5.342], "face": "(100)", "cells_in_the_ending": 2, "outer_planes_before_relaxing": "Cu, S₄ at 1.4 Å, Cu₄V₂ at 2.7 Å", "on_the_relaxed_bare_face": "each element's outermost atom lies at a depth of 0.0 Å for S, 1.2 Å for Cu and 1.3 Å for V", "hse06_gap_eV": 2.0, "r2scan_rvv10_gap_without_spin_orbit_coupling_eV": 1.19, "spin_orbit_coupling_included": true, "bare_ionisation_energy_eV": 6.43, "bare_electron_affinity_eV": 4.42}, "film": {"formula": "ZrSi2", "space_group": "Cmcm", "lattice_lengths_A": [3.682, 14.811, 3.664], "face": "(010)", "cells_in_the_ending": 1, "outer_planes_before_relaxing": "Zr, Si at 0.8 Å, Si at 2.3 Å", "on_the_relaxed_bare_face": "each element's outermost atom lies at a depth of 0.0 Å for Si and 0.7 Å for Zr", "note": "The lattice lengths are the unstrained crystal's, and the bare levels the strained film's.", "bare_work_function_eV": 3.93}, "fit": "4 cells of ZrSi₂(010) on 2 of Cu₃VS₄(100), with [001] along [011], in 57.1 Å² and 128 atoms; the film is strained by +3.1% and +2.6% in the plane and −1.8% along its normal", "values": {"electron_barrier_eV": 0.59, "hole_barrier_eV": 1.41, "work_of_separation_J_per_m2": 1.55, "shortest_distance_across_A": 2.3, "interface_dipole_eV": -1.09}, "standard_errors": {}, "definitions": {"electron_barrier_eV": "The substrate's conduction edge less the Fermi level.", "hole_barrier_eV": "The Fermi level less the substrate's valence edge.", "work_of_separation_J_per_m2": "The energy to part the interface into two relaxed slabs, with the film still strained.", "shortest_distance_across_A": "The shortest distance between an atom of the substrate and one of the film.", "interface_dipole_eV": "How far joining raises the film's levels against the substrate's, from where a common vacuum level puts them."}, "search": ["the learned potential PET-MAD, with D3's dispersion, relaxed 32 placings of 3 pairs of endings, and has a work of separation of 1.88 J/m² for this one, against its own bare slabs", "Cu₃VS₄(100) is made neutral by a partly filled outer plane, and ends, before relaxing and in 2 cells of its face, in Cu, S₄ at 1.4 Å, Cu₄V₂ at 2.7 Å", "ZrSi₂ ends, before relaxing and in one cell of its face, in Zr, Si at 0.8 Å, Si at 2.3 Å"], "other_endings": ["with ZrSi₂ ending in Si, Zr at 0.8 Å, Si₂ at 2.9 Å, the search's own cells rank 0.45 J/m² behind in the same DFT, and that pair was taken no further", "with ZrSi₂ ending in Si₂, Zr at 2.1 Å, Si at 2.9 Å, the search's own cells rank 0.74 J/m² behind in the same DFT, and that pair was taken no further"], "bonding": "shortest distance across 2.30 Å (Si–Cu, the film's atom first); contacts within 1.17 times their covalent radii and 0.7 Å of both atoms' shortest: Si–Cu 1.8 per nm² at 2.30 Å, Zr–S 7.0 per nm² at 2.57–2.59 Å", "structure": {"cell_A": [[5.342, 5.342, 0.0], [-5.342, 5.342, 0.0], [0.0, 0.0, 53.76]], "symbols": "Cu S S S S Cu Cu V Cu Cu V S S S S Cu Cu S S S S Cu Cu V Cu Cu V S S S S Cu Cu S S S S Cu Cu V Cu Cu V S S S S Cu Cu S S S S Cu Cu V Cu Cu V S S S S Cu Cu S S S S Cu Cu V Cu Cu V S S S S Cu Si Si Zr Si Si Zr Si Si Zr Si Si Zr Si Si Zr Si Si Zr Si Si Zr Si Si Zr Si Si Zr Si Si Zr Si Si Zr Si Si Zr Si Si Zr Si Si Zr Si Si Zr Si Si Zr", "substrate_atoms": 80, "positions_from_the_learned_potential_A": [[2.66, 2.67, 6.95], [-1.38, 9.3, 8.11], [1.37, 1.37, 8.11], [-1.42, 3.92, 8.08], [1.41, 6.75, 8.08], [0.0, 7.97, 9.38], [2.63, 5.35, 9.38], [-2.67, 8.01, 9.43], [-0.01, 2.7, 9.37], [-2.64, 5.33, 9.37], [2.67, 8.01, 9.32], [1.4, 3.94, 10.67], [-1.41, 6.74, 10.67], [1.4, 9.28, 10.63], [3.94, 6.74, 10.63], [2.67, 2.67, 12.07], [-2.67, 2.67, 12.03], [3.95, 3.95, 13.45], [1.4, 1.4, 13.45], [-1.4, 3.95, 13.45], [1.4, 6.74, 13.45], [-0.0, 8.01, 14.73], [2.67, 5.34, 14.73], [2.67, 2.67, 14.73], [0.0, 2.67, 14.73], [-2.67, 5.34, 14.73], [-2.67, 2.67, 14.73], [1.4, 3.95, 16.0], [-1.4, 6.74, 16.0], [-3.95, 3.95, 16.0], [3.95, 6.74, 16.0], [2.67, 2.67, 17.4], [-2.67, 2.67, 17.4], [3.95, 3.95, 18.79], [1.4, 1.4, 18.79], [-1.4, 3.95, 18.79], [1.4, 6.74, 18.79], [-0.0, 8.01, 20.07], [2.67, 5.34, 20.07], [2.67, 2.67, 20.07], [0.0, 2.67, 20.07], [-2.67, 5.34, 20.07], [-2.67, 2.67, 20.07], [1.4, 3.95, 21.34], [-1.4, 6.74, 21.34], [-3.95, 3.95, 21.34], [3.95, 6.74, 21.34], [2.67, 2.67, 22.74], [-2.67, 2.67, 22.74], [3.95, 3.95, 24.14], [1.4, 1.4, 24.14], [-1.4, 3.95, 24.14], [1.4, 6.74, 24.14], [-0.0, 8.01, 25.41], [2.67, 5.34, 25.41], [2.67, 2.67, 25.41], [0.0, 2.67, 25.41], [-2.67, 5.34, 25.41], [-2.67, 2.67, 25.41], [1.4, 3.95, 26.68], [-1.4, 6.74, 26.68], [-3.95, 3.95, 26.68], [3.95, 6.74, 26.68], [-2.65, 8.03, 28.1], [2.66, 8.0, 28.06], [3.96, 3.96, 29.52], [1.42, 1.42, 29.51], [-1.39, 3.95, 29.41], [1.39, 6.74, 29.46], [0.03, 8.01, 30.72], [2.67, 5.37, 30.72], [2.68, 2.69, 30.79], [0.01, 2.73, 30.7], [-2.61, 5.35, 30.7], [-2.66, 2.68, 30.69], [1.34, 4.04, 32.01], [-1.31, 6.68, 32.02], [-3.92, 3.99, 32.03], [-1.36, 1.43, 32.02], [-1.47, 3.91, 32.92], [2.64, 2.65, 46.81], [-2.71, 5.31, 46.81], [1.3, 1.31, 44.68], [-1.37, 6.65, 43.98], [-0.04, 2.64, 42.43], [2.64, 2.65, 41.67], [1.3, 3.98, 39.56], [1.3, 1.31, 39.56], [-2.71, 5.32, 37.46], [2.63, 2.65, 36.64], [1.3, 1.31, 35.06], [1.29, 3.99, 34.53], [-0.03, 5.32, 46.81], [-0.04, 2.64, 46.81], [-1.37, 3.98, 44.68], [1.3, 3.98, 43.98], [-2.71, 5.32, 42.43], [-0.03, 5.32, 41.67], [-1.37, 6.65, 39.56], [-1.37, 3.98, 39.56], [-0.04, 2.65, 37.46], [-0.02, 5.34, 36.67], [-1.37, 3.98, 35.2], [-1.37, 6.64, 34.54], [5.31, 5.32, 46.81], [-0.04, 7.98, 46.81], [3.97, 3.98, 44.68], [1.3, 9.33, 43.98], [2.64, 5.32, 42.43], [5.31, 5.32, 41.67], [3.97, 6.65, 39.56], [3.97, 3.98, 39.56], [-0.05, 8.0, 37.46], [5.31, 5.32, 36.65], [3.97, 3.99, 35.07], [3.97, 6.66, 34.55], [2.64, 8.0, 46.81], [2.63, 5.31, 46.81], [1.3, 6.65, 44.68], [3.97, 6.65, 43.98], [-0.04, 7.99, 42.43], [2.64, 7.99, 41.67], [1.3, 9.32, 39.56], [1.3, 6.65, 39.56], [2.64, 5.31, 37.46], [2.62, 7.97, 36.68], [1.3, 6.65, 35.07], [1.3, 9.32, 34.56]], "relaxed_positions_A": [[2.66, 2.67, 6.95], [-1.38, 9.3, 8.11], [1.37, 1.37, 8.11], [-1.42, 3.92, 8.08], [1.41, 6.75, 8.08], [0.0, 7.97, 9.38], [2.63, 5.35, 9.38], [-2.67, 8.01, 9.43], [-0.01, 2.7, 9.37], [-2.64, 5.33, 9.37], [2.67, 8.01, 9.32], [1.4, 3.94, 10.67], [-1.41, 6.74, 10.67], [1.4, 9.28, 10.63], [3.94, 6.74, 10.63], [2.67, 2.67, 12.07], [-2.67, 2.67, 12.03], [3.95, 3.95, 13.45], [1.4, 1.4, 13.45], [-1.4, 3.95, 13.45], [1.4, 6.74, 13.45], [0.0, 8.01, 14.73], [2.67, 5.34, 14.73], [2.67, 2.67, 14.73], [0.0, 2.67, 14.73], [-2.67, 5.34, 14.73], [-2.67, 2.67, 14.73], [1.4, 3.95, 16.0], [-1.4, 6.74, 16.0], [-3.95, 3.95, 16.0], [3.95, 6.74, 16.0], [2.67, 2.67, 17.4], [-2.67, 2.67, 17.4], [3.95, 3.95, 18.79], [1.4, 1.4, 18.79], [-1.4, 3.95, 18.79], [1.4, 6.74, 18.79], [0.0, 8.01, 20.07], [2.67, 5.34, 20.07], [2.67, 2.67, 20.07], [0.0, 2.67, 20.07], [-2.67, 5.34, 20.07], [-2.67, 2.67, 20.07], [1.4, 3.95, 21.34], [-1.4, 6.74, 21.34], [-3.95, 3.95, 21.34], [3.95, 6.74, 21.34], [2.67, 2.67, 22.74], [-2.67, 2.67, 22.74], [3.95, 3.95, 24.14], [1.4, 1.4, 24.14], [-1.4, 3.95, 24.14], [1.4, 6.74, 24.14], [0.0, 8.01, 25.41], [2.67, 5.34, 25.41], [2.67, 2.67, 25.41], [0.0, 2.67, 25.41], [-2.67, 5.34, 25.41], [-2.67, 2.67, 25.41], [1.4, 3.95, 26.68], [-1.4, 6.74, 26.68], [-3.95, 3.95, 26.68], [3.95, 6.74, 26.68], [-2.65, 8.04, 28.11], [2.65, 7.99, 28.04], [3.96, 3.96, 29.53], [1.43, 1.44, 29.51], [-1.39, 3.95, 29.36], [1.38, 6.72, 29.42], [0.04, 8.0, 30.72], [2.67, 5.38, 30.72], [2.69, 2.69, 30.85], [-0.0, 2.74, 30.69], [-2.6, 5.34, 30.68], [-2.66, 2.69, 30.68], [1.31, 4.06, 31.99], [-1.28, 6.65, 31.99], [-3.87, 3.97, 32.02], [-1.38, 1.47, 32.02], [-1.47, 3.91, 32.94], [2.62, 2.64, 46.87], [-2.73, 5.29, 46.87], [1.29, 1.3, 44.73], [-1.38, 6.64, 44.03], [-0.05, 2.63, 42.49], [2.62, 2.63, 41.73], [1.29, 3.97, 39.61], [1.28, 1.3, 39.62], [-2.72, 5.3, 37.51], [2.62, 2.64, 36.65], [1.29, 1.3, 35.06], [1.27, 3.97, 34.56], [-0.05, 5.31, 46.87], [-0.06, 2.62, 46.87], [-1.38, 3.97, 44.73], [1.29, 3.97, 44.03], [-2.72, 5.3, 42.49], [-0.05, 5.3, 41.73], [-1.38, 6.64, 39.61], [-1.39, 3.97, 39.62], [-0.05, 2.64, 37.51], [-0.04, 5.32, 36.71], [-1.38, 3.98, 35.24], [-1.39, 6.63, 34.56], [5.29, 5.31, 46.87], [-0.06, 7.97, 46.87], [3.96, 3.97, 44.73], [1.29, 9.31, 44.03], [2.62, 5.3, 42.49], [5.29, 5.3, 41.73], [3.96, 6.64, 39.61], [3.95, 3.97, 39.62], [-0.05, 7.97, 37.5], [5.3, 5.31, 36.68], [3.96, 3.98, 35.05], [3.97, 6.66, 34.6], [2.62, 7.98, 46.87], [2.62, 5.29, 46.87], [1.29, 6.64, 44.73], [3.96, 6.64, 44.03], [-0.05, 7.97, 42.49], [2.62, 7.98, 41.73], [1.29, 9.31, 39.61], [1.28, 6.64, 39.62], [2.62, 5.3, 37.5], [2.61, 7.96, 36.71], [1.28, 6.64, 35.11], [1.3, 9.32, 34.61]], "largest_force_eV_per_A": 0.076}, "notes_on_the_results": {"warnings": ["Cu₃VS₄'s bare levels, and so the dipole, are those of its partly filled plane, and may be far from a real surface's. So may the line-up, where the crystals hardly bond.", "The joined cell has rearranged, moving an atom of Cu in Cu₃VS₄ by 1.8 Å, and another search could end elsewhere.", "Alone, the slab of Cu₃VS₄ has rearranged, moving an atom of Cu by 3.8 Å. Its bare levels are that slab's, and the work is measured against it.", "Alone, the slab of ZrSi₂ has rearranged, moving an atom of Si by 1.3 Å. Its bare levels are that slab's, and the work is measured against it.", "The joined cell is the search's own, and wasn't started again from the lower bare film, so it may not be the lowest. A lower one would have a higher work, and could have another line-up and dipole.", "The comparison with measurements had each search's own bare slabs and joined cell, so it doesn't test a work that is found this way."]}, "run_times": ["structure search with the learned potential PET-MAD and D3 (128 atoms): 195 s on 16 vCPUs (AMD EPYC).", "r²SCAN+rVV10 potentials and edges of a bulk crystal in our DFT code (8 atoms): 8 s on 16 vCPUs (AMD EPYC).", "HSE06 band edges of a bulk crystal in our DFT code (8 atoms): 13 s on 16 vCPUs (AMD EPYC).", "r²SCAN+rVV10 relaxation of a slab in our DFT code, 7 runs (48 to 128 atoms): 19 to 566 s each on 16 vCPUs (AMD EPYC).", "r²SCAN+rVV10 single point of a slab in our DFT code, 7 runs (48 to 128 atoms): 34 to 366 s each on 16 vCPUs (AMD EPYC, Intel Xeon).", "r²SCAN+rVV10 relaxation of the film that starts from the table's slab in our DFT code (48 atoms): 132 s on 16 vCPUs (Intel Xeon).", "r²SCAN+rVV10 single point of the film that starts from the table's slab in our DFT code (48 atoms): 27 s on 16 vCPUs (Intel Xeon).", "HSE06 band edges of Cu₃VS₄, at listed points and over the zone, in our DFT code (8 atoms): 15 s on 16 vCPUs (Intel Xeon)."]}